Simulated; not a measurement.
{"formula": "FrS3", "space_group": "P-1", "property": "orbital make-up of the electronic states", "method": {"name": "r²SCAN+rVV10, with Löwdin's projections of the states", "program": "our DFT code", "known_error": "In our tests on 61 crystals, our DFT code and VASP agreed within 0.05 eV on a centre and 1 point on a share nine times in ten, but another choice of orbitals often changes a share by 10 to 60% of itself, and typically moves a centre by 0.1 eV, or by 0.3 for an early metal's d and 0.7 for a metal's p."}, "notes": ["Our DFT code projects the states on free atoms' orbitals, made orthogonal by Löwdin's method, and our own script averages over energy, so counts and shares are approximate.", "A shell's centre is the mean energy of the middle 80% of its filled states, over all its element's atoms, and its marks are the means around their 10% and 90% points. Its count includes its share of the bonds, so a formally empty shell has one too.", "Energies are from the valence-band top, and states are counted down to −17 eV. A shell may have gaps between its marks, so its centre is a mean and needn't be a level. Weight in a distant band can pull a mark far out, and the centre too.", "The shares of the highest filled and the lowest empty state are means over any states that are degenerate with them. Those within 0.3 eV can differ, since a flatter band nearby can outweigh that state.", "The rest of the states lies in shells that aren't named, such as most elements' outer s, or in no orbital, as between the atoms. Most metals' empty p shells aren't projected on, so their neighbours' counts and shares take in part of that weight.", "The values leave out spin–orbit coupling.", "The remaining notes are on the crystal's structure and ground state.", "Nearly all the compounds of Fr from which the hull is built are copies of like elements' compounds, so a missing competing phase is likelier than usual.", "The gap in r²SCAN+rVV10 is typically 20 to 30% too narrow, by our tests."], "values": {"filled_shells": {"S 3p": {"electrons_per_atom": 4.3, "centre_eV": -3.44, "lower_mark_eV": -8.5, "upper_mark_eV": -0.6}}, "shares_within_0.3_eV_of_the_valence_band_top_percent": {"S 3p": 95, "the rest": 5}, "shares_within_0.3_eV_of_the_conduction_band_bottom_percent": {"S 3p": 74, "the rest": 26}, "shares_of_the_highest_filled_state_percent": {"S 3p": 94, "the rest": 6}, "shares_of_the_lowest_empty_state_percent": {"S 3p": 73, "the rest": 27}}, "structure": {"cell": {"a": 4.658, "b": 9.211, "c": 11.81, "alpha": 85.35, "beta": 84.91, "gamma": 89.64}, "sites": [["Fr", "2i", 0.049, 0.3262, 0.4029], ["Fr", "2i", 0.0974, 0.6947, 0.1124], ["S", "2i", 0.2086, 0.0117, 0.7093], ["S", "2i", 0.3597, 0.2084, 0.1341], ["S", "2i", 0.3628, 0.9688, 0.8701], ["S", "2i", 0.4206, 0.6116, 0.8332], ["S", "2i", 0.4727, 0.3484, 0.6474], ["S", "2i", 0.5001, 0.1373, 0.604]], "relaxed_in": "r²SCAN+rVV10", "starting_structure": "a guess, made by putting other elements into another crystal's structure, with its cell estimated from like compounds, by learned potentials and a fit to DFT's volumes"}, "ground_state": {"method": "r²SCAN+rVV10", "program": "our DFT code", "energy_above_hull_meV_per_atom": 0, "magnetic_order": "none"}, "run_times": {"this_property": ["Our DFT code, r²SCAN+rVV10 single point with density of states (16 atoms, 54 k-points, 360-point k-mesh for the density of states): 92 s on 16 vCPUs (Intel Xeon)."]}}